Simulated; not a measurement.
{"formula": "Al2MoO4(SeO3)2", "space_group": "Pnma", "property": "Bader charges", "method": {"name": "r²SCAN, with Bader's analysis of the density", "program": "our DFT code", "known_error": "In our tests on over 100 crystals, our DFT code's and VASP's mean charges of an element differed by 0.01 e in the median, and by about 0.3 e at most, in perchlorates, where our DFT code's match a calculation with all the electrons."}, "notes": ["Sites are numbered by element in the order of the structure's list, and are given only where an element's atoms differ by 0.05 e or more.", "A Bader charge is not an oxidation state: in a salt it's usually smaller, and in an alloy it also counts how the atoms share the space.", "Our own script averages the atoms' charges, and gives any maximum of the density on a bond between two like atoms of a non-metal or metalloid to those atoms.", "The remaining notes are on the crystal's structure and ground state.", "In a wide-gap oxide of Ti, V, Nb, Ta, Mo or W, the gap in r²SCAN is typically 0 to 15% below the measured edge of absorption, by our tests."], "values": {"mean_charges_e": {"Al": 2.6, "Mo": 2.74, "Se": 2.19, "O": -1.23}, "charges_of_unlike_sites_e": {"O1": -1.35, "O2": -1.42, "O3": -1.36, "O4": -1.38, "O5": -0.86, "O6": -1.27, "O7": -1.27}, "mean_basin_volumes_Å3": {"Al": 3.2, "Mo": 9.7, "Se": 14.8, "O": 14.1}}, "structure": {"cell": {"a": 8.691, "b": 5.835, "c": 14.863}, "sites": [["Al", "8d", 0.0089, 0.0062, 0.1493], ["Mo", "4c", 0.3358, 0.25, 0.1638], ["Se", "4c", 0.2768, 0.25, 0.4904], ["Se", "4c", 0.3042, 0.25, 0.8091], ["O", "4c", 0.1012, 0.25, 0.7986], ["O", "4c", 0.1314, 0.25, 0.1097], ["O", "4c", 0.3999, 0.25, 0.5852], ["O", "4c", 0.4173, 0.25, 0.2816], ["O", "8d", 0.0797, 0.5199, 0.6141], ["O", "8d", 0.1491, 0.5244, 0.9347], ["O", "8d", 0.1632, 0.5239, 0.2393]], "relaxed_in": "r²SCAN", "starting_structure": "a guess, made by putting other elements into another crystal's structure, and relaxing or resizing it with learned potentials"}, "ground_state": {"method": "r²SCAN", "program": "our DFT code", "energy_above_hull_meV_per_atom": 0, "magnetic_order": "none"}, "run_times": {"this_property": ["Our DFT code, r²SCAN single point with Bader charges (60 atoms, 60 k-points): 31 s on 16 vCPUs (AMD EPYC)."]}}